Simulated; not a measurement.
{"formula": "Fr4HgBi2", "space_group": "R-3m", "property": "band gap", "method": {"name": "HSE06, without phonons or spin–orbit coupling, but for the values that name the coupling", "program": "dft", "known_error": "In our tests on 56 compounds of Tl, Pb or Bi, HSE06 without spin–orbit coupling missed the measured gap by 0.5 eV on average, and was usually too wide."}, "notes": ["The change that spin–orbit coupling makes to the gap is from HSE06 made self-consistent with it.", "The gap with the coupling is the one to compare with measurement.", "In our tests on 16 gaps under 4 eV, HSE06 with the coupling was 0.2 eV narrower than measured on average, and it can be 1 eV narrower in an ionic crystal.", "Coordinates of k are in the reciprocal axes of the conventional cell.", "The remaining notes are on the crystal's structure and ground state.", "Nearly all the compounds of Fr from which the hull is built are copies of like elements' compounds, so a missing competing phase is likelier than usual.", "The ground state's two gaps alone don't show whether spin–orbit coupling has inverted the bands."], "caution": "Some of these results are doubtful; see the notes after them.", "values": {"band_gap_eV": 0.61, "gap_type": "indirect", "valence_top_at": "zone-boundary point k = (0.5, 0, 0.5)", "conduction_bottom_at": "Γ", "least_direct_gap_eV": 0.88, "least_direct_gap_at": "Γ", "band_gap_with_spin_orbit_eV": 0.36, "gap_type_with_spin_orbit": "direct, or nearly so", "least_direct_gap_with_spin_orbit_eV": 0.36}, "structure": {"cell": {"a": 6.604, "c": 32.062}, "sites": [["Fr", "6c", 0, 0, 0.207], ["Fr", "6c", 0, 0, 0.3726], ["Hg", "3a", 0, 0, 0], ["Bi", "6c", 0, 0, 0.0857]], "relaxed_in": "r²SCAN+rVV10", "starting_structure": "a guess, made by putting other elements into another crystal's structure, with its cell estimated from like compounds, by learned potentials and a fit to DFT's volumes"}, "ground_state": {"method": "r²SCAN+rVV10", "program": "dft", "energy_above_hull_meV_per_atom": 0, "band_gap_eV": 0.37, "band_gap_with_spin_orbit_eV": 0.19, "magnetic_order": "none"}, "notes_on_the_results": {"notes": ["In so narrow a gap the coupling may have inverted the bands, which this calculation doesn't check."]}, "run_times": {"this_property": ["HSE06 single point (7 atoms, 32 k-points): 26 s on 16 vCPUs (Intel Xeon).", "HSE06 single point with band energies (7 atoms, 16 k-points, bands at 2 k-points): 24 s on 16 vCPUs (Intel Xeon).", "HSE06 single point with band energies (7 atoms, 25 k-points, bands at 3 k-points): 17 s on 32 vCPUs (Intel Xeon).", "HSE06+SOC single point with band energies, 3 runs (7 atoms, 25 k-points): from 41 min (bands at 1 k-point) to 72 min (bands at 3 k-points) on 32 vCPUs (Intel Xeon), summing to 2.9 h.", "Together these used 93 vCPU-hours."]}}